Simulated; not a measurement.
{"material": "Im-3m Ta(110) on I-42d CdGeAs₂(110)", "family": "metals on semiconductors and insulators", "design": {"substrate": "CdGeAs2", "film": "Ta", "fit": 1}, "method": "One abrupt interface between two stoichiometric slabs in vacuum, at 0 K, with the film strained to the substrate. Indices are on the axes of each space group's standard setting. Each crystal was relaxed beforehand in r²SCAN+rVV10 in VASP. The learned potential PET-MAD ranked its faces and endings, and with D3 chose the arrangement, and but for magnetic metals and some other magnets set the film's thinning and inner displacements and each slab's far face, which DFT holds as they are. r²SCAN+rVV10 in our DFT code (PAW, 480 eV, dipole correction) relaxed up to 6 Å on each side of the interface, and the same atoms of each slab alone, for up to three pairs of endings. The values are those of the pair with the highest work of separation less the cost of its two cuts, which is the potential's less what the bare slabs gain in DFT. Band edges are those of the unstrained bulk crystals in HSE06, plus any spin–orbit shift from r²SCAN in VASP, lined up by the atoms' potentials in each slab's middle, and followed to the interface along any field there.", "check_against_measurements": {"summary": "The barriers were compared with published measurements on 249 pairs, whatever face was measured and with a pair's two barriers related by its measured gap, and were 0.45 eV off for electrons and 0.53 for holes (root mean square), with the largest misses on wide gaps. Their differences between two substrates under one metal beat predicting none, though for electrons only narrowly without the gaps of over 5 eV, but those between two metals on one substrate didn't: they were 0.44 eV off against 0.38, though 70% of those measured at 0.2 eV or more had the right sign. The works were compared with those of 62 pairs, mostly from liquid drops on ceramics or glass and then raised by 28% (the median by which the solid metals' calculated surface energies exceed their liquids' measured surface tensions), and were 0.76 J/m² too high on average, most of all on nitrides, SiC and diamond, and their differences were worse than predicting none (1.04 against 0.54 J/m²). The dipole is unchecked. Where two metals' barriers were calculated to differ by 0.65 eV or more, the measured difference was typically a third of that, so a ranking of metals is the calculation's, and may not hold in real contacts. The 25 electron barriers that were calculated at 0.6 eV or less, with 1.5 eV or more for holes, were 0.5 eV too low on average. About a fifth of the library was added after this comparison: most of its magnets, ordered alloys and semimetals, every crystal of over 24 atoms, and those with Pr, Nd or a noble gas. Eleven electron barriers with those metals, seven of them Cr's, were then 0.77 eV off, or 0.43 without Cr on BN, which was 2.2 eV too low. Three more were stopped unfinished.", "properties": {"electron barrier": {"bar": "missed, with an error in a change of substrate of 0.63 eV, against a bar of 0.40 and 1.31 for predicting no change", "least_change_taken_as_resolved": "0.65 eV"}, "hole barrier": {"bar": "missed, with an error in a change of substrate of 0.80 eV, against a bar of 0.40 and 1.71 for predicting no change", "least_change_taken_as_resolved": "0.8 eV"}}, "failed": {"a barrier's change between two metals on one substrate": "an error of 0.44 eV, against a bar of 0.40 and 0.38 for predicting no change", "work of separation": "an error in a change of 1.04 J/m², against a bar of 0.45 and 0.54 for predicting no change"}}, "known_limit": "Against measurements of liquid metals on crystals with a gap, this method's works of separation did worse than predicting no change. They are those of ideal, clean faces, and can be many times the measured ones, above all on diamond, SiC and nitrides. Our DFT code often warns that a k-mesh, which is shifted off Γ, lacks the crystal's symmetry. For 107 bulk crystals with that warning, the HSE06 gaps were within 0.1 eV of VASP's. Its effect on the slabs is untested.", "warnings": ["Nothing tests how far the two crystals would react in time, or whether this interface could be grown. Other faces, endings or oxygen contents can give very different values."], "caution": "Some of these results are doubtful; see the notes after them.", "substrate": {"formula": "CdGeAs2", "space_group": "I-42d", "lattice_lengths_A": [5.96, 5.96, 11.266], "face": "(110)", "cells_in_the_ending": 1, "outer_planes_before_relaxing": "CdGeAs₂, CdGeAs₂ at 2.2 Å", "on_the_relaxed_bare_face": "each element's outermost atom lies at a depth of 0.0 Å for As, 0.9 Å for Cd and 1.0 Å for Ge", "hse06_gap_eV": 0.45, "r2scan_rvv10_gap_without_spin_orbit_coupling_eV": 0.15, "spin_orbit_coupling_included": true, "bare_ionisation_energy_eV": 5.09, "bare_electron_affinity_eV": 4.63}, "film": {"formula": "Ta", "space_group": "Im-3m", "lattice_lengths_A": [3.294, 3.294, 3.294], "face": "(110)", "cells_in_the_ending": 1, "outer_planes_before_relaxing": "Ta, Ta at 2.3 Å", "note": "The lattice lengths are the unstrained crystal's, and the bare levels the strained film's.", "bare_work_function_eV": 4.9}, "fit": "12 cells of Ta(110) on 2 of CdGeAs₂(110), with [1-12] along [1-10], in 95.0 Å² and 148 atoms; the film is strained by +4.5% and −1.3% in the plane and −1.7% along its normal", "values": {"electron_barrier_eV": -0.22, "hole_barrier_eV": 0.67, "work_of_separation_J_per_m2": 2.97, "shortest_distance_across_A": 2.52, "interface_dipole_eV": 0.48}, "standard_errors": {"electron_barrier_eV": 0.22, "hole_barrier_eV": 0.22, "interface_dipole_eV": 0.22}, "definitions": {"electron_barrier_eV": "The substrate's conduction edge less the Fermi level.", "hole_barrier_eV": "The Fermi level less the substrate's valence edge.", "work_of_separation_J_per_m2": "The energy to part the interface into two relaxed slabs, with the film still strained.", "shortest_distance_across_A": "The shortest distance between an atom of the substrate and one of the film.", "interface_dipole_eV": "How far joining raises the film's levels against the substrate's, from where a common vacuum level puts them.", "standard_errors": "Rough allowances for tied endings, a field in a slab, charge in r²SCAN's bands or a semimetal's gap on the k-mesh. They aren't statistical, and leave out the method's own error."}, "search": ["the learned potential PET-MAD, with D3's dispersion, relaxed 32 placings, and has a work of separation of 2.94 J/m² for this one", "CdGeAs₂ ends, before relaxing and in one cell of its face, in CdGeAs₂, CdGeAs₂ at 2.2 Å"], "other_endings": [], "bonding": "shortest distance across 2.52 Å (Ta–As, the film's atom first); contacts within 1.17 times their covalent radii and 0.7 Å of both atoms' shortest: Ta–As 14.7 per nm² at 2.52–3.12 Å, Ta–Ge 7.4 per nm² at 2.57–3.21 Å, Ta–Cd 6.3 per nm² at 2.84–3.12 Å", "structure": {"cell_A": [[5.049, 6.749, 0.0], [-9.02, 6.749, 0.0], [0.0, 0.0, 46.08]], "symbols": "As Cd Ge As As Cd Ge As As Cd Ge As As Cd Ge As As Cd Ge As As Cd Ge As As Cd Ge As As Cd Ge As As Cd Ge As As Cd Ge As As Cd Ge As As Cd Ge As As Cd Ge As As Cd Ge As As Cd Ge As As Cd Ge As As Cd Ge As As Cd Ge As As Cd Ge As As Cd Ge As As Cd Ge As As Cd Ge As Ta Ta Ta Ta Ta Ta Ta Ta Ta Ta Ta Ta Ta Ta Ta Ta Ta Ta Ta Ta Ta Ta Ta Ta Ta Ta Ta Ta Ta Ta Ta Ta Ta Ta Ta Ta Ta Ta Ta Ta Ta Ta Ta Ta Ta Ta Ta Ta Ta Ta Ta Ta Ta Ta Ta Ta Ta Ta Ta Ta", "substrate_atoms": 88, "positions_from_the_learned_potential_A": [[2.6, 6.12, 6.64], [2.2, 3.68, 7.51], [-2.47, 6.91, 7.56], [-0.2, 2.53, 7.06], [-0.9, 5.86, 9.06], [-5.42, 6.72, 9.08], [-3.01, 10.17, 9.17], [-5.31, 9.35, 9.36], [0.17, 2.64, 11.18], [-1.98, 6.76, 11.32], [2.5, 3.36, 11.31], [2.59, 5.81, 11.4], [-5.44, 9.18, 13.29], [-2.98, 10.12, 13.41], [-5.5, 6.75, 13.41], [-0.79, 6.0, 13.53], [2.73, 6.0, 15.39], [2.52, 3.37, 15.51], [-1.99, 6.75, 15.51], [0.06, 2.43, 15.64], [-0.93, 5.81, 17.5], [-5.5, 6.75, 17.62], [-2.98, 10.12, 17.62], [-5.3, 9.38, 17.74], [0.21, 2.63, 19.61], [-1.99, 6.75, 19.73], [2.52, 3.37, 19.73], [2.59, 5.81, 19.85], [-5.44, 9.18, 21.72], [-2.98, 10.12, 21.84], [-5.5, 6.75, 21.84], [-0.79, 6.0, 21.96], [2.78, 5.95, 23.77], [2.49, 3.35, 23.94], [-2.02, 6.78, 23.88], [0.02, 2.49, 24.18], [-1.08, 5.74, 25.84], [-5.45, 6.99, 26.0], [-2.85, 10.25, 26.01], [-5.14, 9.6, 26.18], [-0.92, 3.19, 28.63], [4.66, 6.49, 28.04], [-5.24, 10.03, 28.54], [1.81, 5.15, 28.42], [-4.44, 6.12, 6.64], [-4.83, 3.68, 7.51], [4.57, 6.91, 7.56], [-2.18, 9.28, 7.06], [-2.89, 12.61, 9.06], [1.62, 6.72, 9.08], [-1.03, 3.42, 9.17], [-3.33, 2.6, 9.36], [-1.82, 9.39, 11.18], [0.01, 0.01, 11.32], [0.51, 10.11, 11.31], [-4.45, 5.81, 11.4], [1.59, 9.18, 13.29], [-0.99, 3.37, 13.41], [1.53, 6.75, 13.41], [-7.82, 6.0, 13.53], [-4.3, 6.0, 15.39], [0.54, 10.12, 15.51], [5.05, 6.75, 15.51], [-1.92, 9.18, 15.64], [-2.92, 12.56, 17.5], [1.53, 6.75, 17.62], [-0.99, 3.37, 17.62], [-3.31, 2.63, 17.74], [-1.78, 9.38, 19.61], [5.05, 6.75, 19.73], [0.54, 10.12, 19.73], [-4.45, 5.81, 19.85], [1.59, 9.18, 21.72], [-0.99, 3.37, 21.84], [1.53, 6.75, 21.84], [-7.82, 6.0, 21.96], [-4.33, 6.01, 23.85], [-4.51, 3.39, 23.9], [0.01, 0.05, 23.93], [-1.88, 9.22, 24.04], [-7.93, 5.98, 25.95], [1.51, 6.38, 26.0], [-1.28, 3.29, 26.12], [1.58, 9.03, 26.04], [-1.6, 10.0, 28.22], [-1.79, 6.86, 28.02], [0.76, 9.29, 28.31], [-5.05, 6.6, 28.57], [-5.14, 11.7, 39.44], [3.96, 6.64, 37.29], [-5.15, 11.7, 34.96], [3.96, 6.64, 32.72], [-5.17, 11.84, 30.44], [1.62, 6.64, 39.44], [1.71, 8.33, 37.29], [1.61, 6.64, 34.96], [1.71, 8.35, 32.67], [1.63, 6.81, 30.37], [-0.99, 1.58, 39.44], [-0.91, 3.27, 37.29], [-1.0, 1.58, 34.96], [-0.88, 3.3, 32.63], [-0.9, 1.48, 30.47], [1.44, 3.26, 39.44], [1.53, 4.95, 37.29], [1.43, 3.27, 34.96], [1.53, 4.97, 32.59], [1.42, 3.31, 30.25], [-0.63, 8.32, 39.44], [-0.55, 10.01, 37.29], [-0.64, 8.33, 34.96], [-0.57, 9.99, 32.62], [-0.76, 8.29, 30.37], [-3.25, 3.26, 39.44], [-3.16, 4.95, 37.29], [-3.26, 3.27, 34.96], [-3.16, 4.93, 32.69], [-3.08, 3.29, 30.43], [-0.81, 4.95, 39.44], [-0.73, 6.64, 37.29], [-0.82, 4.95, 34.96], [-0.73, 6.66, 32.67], [-0.75, 5.1, 30.35], [-2.89, 10.01, 39.44], [-2.8, 11.7, 37.29], [-2.9, 10.02, 34.96], [-2.81, 11.69, 32.65], [-3.01, 10.01, 30.37], [-5.5, 4.95, 39.44], [-5.42, 6.64, 37.29], [-5.51, 4.95, 34.96], [-5.43, 6.58, 32.65], [-5.51, 4.78, 30.27], [-3.07, 6.64, 39.44], [-2.98, 8.33, 37.29], [-3.08, 6.64, 34.96], [-3.01, 8.33, 32.67], [-3.15, 6.56, 30.52], [-7.76, 6.64, 39.44], [-7.67, 8.33, 37.29], [-7.77, 6.64, 34.96], [-7.67, 8.34, 32.62], [-7.65, 6.57, 30.45], [-5.32, 8.32, 39.44], [-5.24, 10.01, 37.29], [-5.33, 8.33, 34.96], [-5.26, 10.04, 32.67], [-5.38, 8.32, 30.45]], "relaxed_positions_A": [[2.6, 6.12, 6.64], [2.2, 3.68, 7.51], [-2.47, 6.91, 7.56], [-0.2, 2.53, 7.06], [-0.9, 5.86, 9.06], [-5.42, 6.72, 9.08], [-3.01, 10.17, 9.17], [-5.31, 9.35, 9.36], [0.17, 2.64, 11.18], [-1.98, 6.76, 11.32], [2.5, 3.36, 11.31], [2.59, 5.81, 11.4], [-5.44, 9.18, 13.29], [-2.98, 10.12, 13.41], [-5.5, 6.75, 13.41], [-0.79, 6.0, 13.53], [2.73, 6.0, 15.39], [2.52, 3.37, 15.51], [-1.99, 6.75, 15.51], [0.06, 2.43, 15.64], [-0.93, 5.81, 17.5], [-5.5, 6.75, 17.62], [-2.98, 10.12, 17.62], [-5.3, 9.38, 17.74], [0.21, 2.63, 19.61], [-1.99, 6.75, 19.73], [2.52, 3.37, 19.73], [2.59, 5.81, 19.85], [-5.44, 9.18, 21.72], [-2.98, 10.12, 21.84], [-5.5, 6.75, 21.84], [-0.79, 6.0, 21.96], [2.78, 5.95, 23.77], [2.46, 3.34, 23.92], [-2.01, 6.78, 23.89], [-0.01, 2.47, 24.18], [-1.04, 5.74, 25.84], [-5.45, 7.01, 26.01], [-2.88, 10.23, 26.0], [-5.19, 9.63, 26.18], [-0.93, 3.19, 28.63], [4.68, 6.48, 28.04], [-5.28, 10.03, 28.55], [1.77, 5.11, 28.49], [-4.44, 6.12, 6.64], [-4.83, 3.68, 7.51], [4.57, 6.91, 7.56], [-2.18, 9.28, 7.06], [-2.89, 12.61, 9.06], [1.62, 6.72, 9.08], [-1.03, 3.42, 9.17], [-3.33, 2.6, 9.36], [-1.82, 9.39, 11.18], [0.01, 0.01, 11.32], [0.51, 10.11, 11.31], [-4.45, 5.81, 11.4], [1.59, 9.18, 13.29], [-0.99, 3.37, 13.41], [1.53, 6.75, 13.41], [-7.82, 6.0, 13.53], [-4.3, 6.0, 15.39], [0.54, 10.12, 15.51], [5.05, 6.75, 15.51], [-1.92, 9.18, 15.64], [-2.92, 12.56, 17.5], [1.53, 6.75, 17.62], [-0.99, 3.37, 17.62], [-3.31, 2.63, 17.74], [-1.78, 9.38, 19.61], [5.05, 6.75, 19.73], [0.54, 10.12, 19.73], [-4.45, 5.81, 19.85], [1.59, 9.18, 21.72], [-0.99, 3.37, 21.84], [1.53, 6.75, 21.84], [-7.82, 6.0, 21.96], [-4.32, 6.01, 23.85], [-4.51, 3.39, 23.93], [0.01, 0.05, 23.93], [-1.89, 9.21, 24.02], [-7.93, 5.96, 25.92], [1.56, 6.35, 26.08], [-1.29, 3.29, 26.15], [1.57, 9.02, 26.08], [-1.62, 10.06, 28.22], [-1.82, 6.87, 28.01], [0.73, 9.27, 28.32], [-4.91, 6.58, 28.54], [-5.14, 11.69, 39.45], [3.96, 6.64, 37.29], [-5.15, 11.7, 34.96], [3.96, 6.64, 32.72], [-5.16, 11.85, 30.46], [1.62, 6.63, 39.45], [1.7, 8.32, 37.29], [1.61, 6.64, 34.96], [1.71, 8.34, 32.69], [1.61, 6.82, 30.39], [-0.99, 1.57, 39.45], [-0.91, 3.26, 37.29], [-1.0, 1.58, 34.96], [-0.88, 3.3, 32.66], [-0.9, 1.47, 30.47], [1.44, 3.26, 39.45], [1.52, 4.95, 37.29], [1.43, 3.26, 34.96], [1.53, 4.96, 32.63], [1.43, 3.23, 30.33], [-0.63, 8.32, 39.45], [-0.55, 10.01, 37.29], [-0.64, 8.32, 34.96], [-0.55, 10.0, 32.64], [-0.75, 8.29, 30.35], [-3.25, 3.26, 39.45], [-3.17, 4.95, 37.29], [-3.26, 3.26, 34.96], [-3.14, 4.93, 32.73], [-3.08, 3.35, 30.42], [-0.81, 4.95, 39.45], [-0.73, 6.64, 37.29], [-0.82, 4.95, 34.96], [-0.72, 6.66, 32.67], [-0.73, 5.12, 30.35], [-2.89, 10.01, 39.45], [-2.81, 11.7, 37.29], [-2.9, 10.01, 34.96], [-2.8, 11.67, 32.68], [-3.02, 10.01, 30.37], [-5.5, 4.95, 39.45], [-5.42, 6.64, 37.29], [-5.51, 4.95, 34.96], [-5.42, 6.58, 32.67], [-5.5, 4.79, 30.27], [-3.07, 6.63, 39.45], [-2.99, 8.32, 37.29], [-3.08, 6.64, 34.96], [-3.01, 8.34, 32.69], [-3.11, 6.55, 30.52], [-7.76, 6.63, 39.45], [-7.68, 8.32, 37.29], [-7.77, 6.64, 34.96], [-7.68, 8.33, 32.67], [-7.65, 6.58, 30.5], [-5.32, 8.32, 39.45], [-5.24, 10.01, 37.29], [-5.33, 8.32, 34.96], [-5.26, 10.01, 32.68], [-5.37, 8.29, 30.44]], "largest_force_eV_per_A": 0.048}, "notes_on_the_results": {"warnings": ["The Fermi level has reached r²SCAN's own conduction band, whose carriers hold it back, so the barriers are less sure. The edges are read just behind the relaxed atoms.", "A negative barrier's size isn't reliable, since the edges were corrected after the charge had settled, and the k-mesh misses the band's extremum. It means that there is little or no barrier, and that the other is about the gap.", "The joined cell has rearranged, moving an atom of As in CdGeAs₂ by 1.4 Å, and another search could end elsewhere.", "The crystals have begun to react or mix, and the values include that. These atoms have lost at least half of their shortest bonds to their own crystal, and are bonded to the other: 1 As of CdGeAs₂ (from Cd to Ta)."]}, "run_times": ["structure search with the learned potential PET-MAD and D3 (148 atoms): 266 s on 16 vCPUs (AMD EPYC).", "r²SCAN+rVV10 potentials and edges of a bulk crystal in our DFT code (8 atoms): 8 s on 16 vCPUs (AMD EPYC).", "HSE06 band edges of a bulk crystal in our DFT code (8 atoms): 21 s on 16 vCPUs (AMD EPYC).", "r²SCAN+rVV10 relaxation of a slab in our DFT code, 3 runs (60 to 148 atoms): 98 to 683 s each on 16 vCPUs (AMD EPYC, Intel Xeon).", "r²SCAN+rVV10 single point of a slab in our DFT code (148 atoms): 200 s on 60 vCPUs (AMD EPYC).", "r²SCAN+rVV10 single point of a slab in our DFT code, 2 runs (60 to 88 atoms): 78 to 314 s each on 16 vCPUs (Intel Xeon)."]}